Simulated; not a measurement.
{"formula": "Cm2(CN2)3", "space_group": "C2/m", "property": "magnetic ordering temperature, exchange couplings and magnons", "method": {"name": "r²SCAN fit to collinear orders' energies, with a classical Monte Carlo", "program": "The DFT code and UppASD 6.0.2", "known_error": "Our tests had too few crystals with such spins to give its error."}, "notes": ["These values belong to the calculated collinear order, which may well not be the real one, and another order would have others.", "The couplings are from the energies of collinear orders, with the relaxed crystal held. 20 runs were made, in cells of up to 22 atoms. The k-meshes have 36 to 72 points.", "The Curie–Weiss temperature is much rougher than an ordering temperature, and can have the wrong sign where couplings compete.", "With the same couplings, quantum spins S would have mean-field and Curie–Weiss temperatures (S + 1)/S times as large as these classical ones.", "The remaining notes are on the crystal's structure and ground state.", "Nearly all the compounds of Cm from which the hull is built are copies of like elements' compounds, so a missing competing phase is likelier than usual.", "The gap in r²SCAN is typically 20 to 30% too narrow, by our tests.", "r²SCAN can choose the wrong magnetic order, or give one to a crystal that really has none."], "caution": "Some of these results are doubtful; see the notes after them.", "values": {"neel_temperature_K": null}, "structure": {"cell": {"a": 14.708, "b": 3.905, "c": 5.297, "beta": 96.29}, "sites": [["Cm", "4i", 0.1342, 0, 0.5719], ["C", "2a", 0, 0, 0], ["C", "4i", 0.3281, 0, 0.9059], ["N", "4i", 0.0109, 0, 0.2324], ["N", "4i", 0.3108, 0, 0.6714], ["N", "4i", 0.3423, 0, 0.1354]], "relaxed_in": "r²SCAN", "starting_structure": "a guess, made by putting other elements into another crystal's structure, with its cell estimated from like compounds, by learned potentials and a fit to DFT's volumes"}, "ground_state": {"method": "r²SCAN", "program": "dft", "energy_above_hull_meV_per_atom": 0, "magnetic_order": "antiferromagnetic"}, "notes_on_the_results": {"notes": ["Because of the f moments of Cm, none of the figures below is given as a value.", "They are fitted to E = −Σ J e·e over pairs of unit vectors, so a positive J favours parallel spins. There are 10 couplings, out to 7.6 Å, which take in those of longer bonds. Of the couplings, 1 is too small to tell from none, and taken as none. The fit has no separate term for 3 bonds within that reach, the shortest at 6.86 Å, so their couplings are either missing or taken in by others. The model lacks a coupling between spins two steps apart along a row of neighbours, at 7.8 Å, which no order in a merely doubled cell can show. The fit misses the energies by 0.01 meV per spin, where those energies span 11 meV per spin. The spins are Cm 7.0 μB, by the orders' net moments. Spin–orbit coupling is left out, and the functional describes the f moments of Cm badly, so what follows may be far from the truth.", "The chief couplings in meV, each with the first atom's number of such neighbours and how their spins lie: Cm–Cm −1.63 (2 at 3.91 Å, opposed), −2.04 (1 at 3.94 Å, opposed), −2.54 (2 at 4.07 Å, half opposed), −1.17 (2 at 5.30 Å, opposed), −0.10 (2 at 5.55 Å, parallel), −0.66 (2 at 5.71 Å, half opposed), −0.30 (1 at 6.33 Å, parallel), −0.16 (4 at 6.58 Å, parallel), −0.02 (2 at 7.44 Å, opposed).", "All of one atom's couplings add up to: Cm +6.55 meV. In such a sum each counts as positive where it favours this order. In the model, parallel spins lie 11 meV per spin above this order, with the structure held.", "Cooled in UppASD, the model ends in a spiral or canted state, 0.36 meV per spin below this order. That gain is 9.8% of the cooled state's energy. In that state the Cm–Cm pairs at 4.07 Å that are parallel in this order have a mean cosine of −0.42, and the Cm–Cm pairs at 4.07 Å that are opposed in this order have a mean cosine of −0.34.", "In a classical Monte Carlo (UppASD) the cooled state orders at 13 K, against 28 K in mean field. That state isn't the collinear order that was calculated. The Curie–Weiss temperature is −59 K for these classical spins."]}, "run_times": {"this_property": ["r²SCAN single point, 7 runs (22 atoms, 36 k-points, spin-polarised): 7 to 16 s each on 16 vCPUs, summing to 72 s.", "r²SCAN single point, 13 runs (spin-polarised): from 25 s (11 atoms, 72 k-points) to 89 s (22 atoms, 36 k-points) on 4 vCPUs (Intel Xeon), summing to 13 min.", "UppASD, classical Heisenberg Monte Carlo temperature scan with the model's ground state (4 spins and 36 couplings per cell, supercells of some thousands of spins): 13 s on 16 vCPUs (Intel Xeon).", "Together these used 74 vCPU-minutes."]}}